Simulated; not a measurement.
{"property": "energy of slip along a plane", "host": "CuZn", "host_structure": "B2", "slip": "slip by 1/2[1 1 -1] on (1 1 2)", "series": ["The slip by 1/2[1 1 -1] on (1 1 2) in B2 crystals", "Slip in B2 CuZn"], "definition": "It's the generalised stacking-fault energy: the excess over the perfect crystal, for each unit of area, as the crystal above a plane slips on that below. Its highest value is the unstable fault energy, and isn't a dislocation's Peierls barrier. On the straight path the atoms and the cell relax only along the normal. No atom relaxes along the vector, and the plane keeps its smallest cell, so a lower route may exist.", "method": "r²SCAN, with plane waves and PAW, in a leaning periodic cell of 36 atoms with no vacuum, and one slip plane in its 21 Å. The learned potential PET-MAD mapped 99 shifts, up to 0.9 Å to either side of the straight path. It found no route over 4% lower, and r²SCAN's top fell by under 2% when it was shaken and freed sideways. The plane waves faded out smoothly about a cutoff of 450 eV, with Gaussian smearing of 0.2 eV, and energies are taken to zero width. It was relaxed on 8×7×2 k-points, and its energy is on 14×11×2. The DFT code's search for lower electronic states ran on each final structure, on the coarser mesh, and included magnetic ones. PBEsol, RPBE and LDA repeated the highest points and the end as single points on r²SCAN's structures, at 360, 360 and 360 eV. The structures were scaled by 0.997 for PBEsol, 1.028 for RPBE and 0.983 for LDA, which brings the pure host to that functional's own volume. There is no spin–orbit coupling, and no vibration or temperature. Neighbours are listed out to 3.08 Å, or to 1.22 times the nearest one's distance if that is more.", "known_errors": "The energy of slip hasn't been checked against measurements. Cells half as long again moved six curves' tops by 0.3% on average. A search on a wider grid, with about four times the points, found no lower unbroken path for any of 20 curves drawn at random.", "geometry_r2SCAN": {"vector_in_the_printed_cells_ang": [0.0, -2.528, 0.0], "its_length_ang": 2.528, "gap_between_the_atomic_planes_ang": 1.191}, "straight_path": {"highest_energy_mJ_per_m2": {"r2SCAN": 478, "PBEsol": 460, "RPBE": 366, "LDA": 477}, "its_share_of_the_vector": 0.5, "steepest_slope_r2SCAN_GPa": 6.0, "curve_r2SCAN": {"share_of_the_vector": [0.1, 0.2, 0.3, 0.4, 0.5, 0.6, 0.7, 0.8, 0.9, 1.0], "energy_mJ_per_m2": [45.2, 168, 317, 428, 478, 437, 333, 226, 154, 134], "restoring_stress_GPa": [3.56, 5.88, 5.48, 3.24, 0.31, -3.43, -4.44, -3.73, -1.87, 0.34], "expansion_along_the_normal_ang": [-0.03, -0.01, 0.05], "shortest_distance_across_the_plane_ang": ["Zn–Cu 2.47", "Zn–Cu 2.45", "Cu–Zn 2.46", "Zn–Cu 2.48", "Zn–Cu 2.51", "Cu–Cu 2.53", "Cu–Cu 2.51", "Cu–Cu 2.49", "Cu–Cu 2.50", "Cu–Cu 2.52"]}, "at_the_highest_point_r2SCAN": {"on_the_coarser_mesh_mJ_per_m2": 468, "nearest_inequivalent_atoms": [{"element": "Cu", "height_ang": -1.83, "neighbours_ang": "2 Zn at 2.507, 2 Zn at 2.528, 3 Zn at 2.549, 1 Cu at 2.557, 2 Cu at 2.897, 2 Cu at 2.928, 1 Cu at 2.955", "bader_charge_e": -0.15}, {"element": "Zn", "height_ang": 0.68, "neighbours_ang": "3 Cu at 2.507, 2 Cu at 2.515, 2 Cu at 2.528, 1 Zn at 2.595, 3 Zn at 2.920"}, {"element": "Cu", "height_ang": 0.69, "neighbours_ang": "2 Zn at 2.515, 1 Zn at 2.520, 4 Zn at 2.526, 1 Cu at 2.557, 3 Cu at 2.896"}, {"element": "Zn", "height_ang": 1.87, "neighbours_ang": "2 Cu at 2.516, 5 Cu at 2.526, 1 Zn at 2.595, 1 Zn at 2.898, 4 Zn at 2.918"}, {"element": "Cu", "height_ang": 3.04, "neighbours_ang": "1 Zn at 2.508, 2 Zn at 2.516, 4 Zn at 2.528, 1 Zn at 2.535, 1 Cu at 2.894, 5 Cu at 2.928"}, {"element": "Zn", "height_ang": 3.06, "neighbours_ang": "2 Cu at 2.521, 4 Cu at 2.528, 2 Cu at 2.549, 3 Zn at 2.909, 3 Zn at 2.918"}], "cell_ang": [[4.127, 0.0, 0.0], [0.0, 5.055, 0.0], [0.0, -1.264, 21.601]], "atoms_ang": ["Cu 2.064 3.370 0.520", "Zn 2.064 0.843 0.519", "Cu 0.000 1.685 1.709", "Zn 0.000 4.213 1.710", "Cu 2.064 0.000 2.903", "Zn 2.064 2.528 2.902", "Cu 0.000 3.370 4.098", "Zn 0.000 0.843 4.090", "Cu 2.064 1.685 5.281", "Zn 2.064 4.213 5.287", "Cu 0.000 0.000 6.466", "Zn 0.000 2.528 6.488", "Cu 2.064 3.370 7.678", "Zn 2.064 0.843 7.657", "Cu 0.000 1.685 8.893", "Zn 0.000 4.213 8.846", "Cu 2.064 0.000 10.031", "Zn 2.064 2.528 10.041", "Cu 0.000 2.106 11.415", "Zn 0.000 -0.421 11.406", "Cu 2.064 0.421 12.553", "Zn 2.064 2.949 12.601", "Cu 0.000 3.791 13.768", "Zn 0.000 1.264 13.790", "Cu 2.064 2.106 14.980", "Zn 2.064 -0.421 14.958", "Cu 0.000 0.421 16.165", "Zn 0.000 2.949 16.160", "Cu 2.064 3.791 17.348", "Zn 2.064 1.264 17.357", "Cu 0.000 2.106 18.544", "Zn 0.000 -0.421 18.545", "Cu 2.064 0.421 19.738", "Zn 2.064 2.949 19.737", "Cu 0.000 3.791 20.926", "Zn 0.000 1.264 20.927"]}}, "energy_at_the_straight_path's_end_mJ_per_m2": {"r2SCAN": 134, "PBEsol": 130, "RPBE": 111, "LDA": 138}, "perfect_crystal_r2SCAN": {"space_group": "Pm-3m (221)", "unstrained_cell_to_which_the_indices_refer": {"a_ang": 2.918, "b_ang": 2.918, "c_ang": 2.918, "alpha": 90.0, "beta": 90.0, "gamma": 90.0}, "bulk_modulus_at_fixed_shape_and_sites_GPa": 134, "atoms": [{"element": "Cu", "neighbours_ang": "8 Zn at 2.528, 6 Cu at 2.919", "bader_charge_e": -0.17}, {"element": "Zn", "neighbours_ang": "8 Cu at 2.528, 6 Zn at 2.919", "bader_charge_e": 0.17}]}, "run_times": ["r²SCAN relaxation of the perfect crystal, in the DFT code (2 atoms): 13 s on 8 vCPUs (AMD EPYC).", "a search of paths of slip on the learned potential PET-MAD (22 atoms): 31 s on 16 vCPUs (Intel Xeon).", "r²SCAN single points of the perfect crystal, in the DFT code (36 atoms): 293 s on 8 vCPUs (AMD EPYC).", "r²SCAN relaxations and single points along a slip, in the DFT code, 11 runs (36 atoms): 211 to 930 s each on 16 vCPUs (AMD EPYC, AMD EPYC 9755, Intel Xeon 6975P-C).", "PBEsol search for the perfect crystal's volume, in the DFT code (2 atoms): 5 s on 8 vCPUs (AMD EPYC).", "PBEsol single points on r²SCAN's structures, in the DFT code (36 atoms): 414 s on 16 vCPUs (AMD EPYC 9755).", "RPBE search for the perfect crystal's volume, in the DFT code (2 atoms): 7 s on 8 vCPUs (AMD EPYC).", "RPBE single points on r²SCAN's structures, in the DFT code (36 atoms): 686 s on 16 vCPUs (AMD EPYC 9755).", "LDA search for the perfect crystal's volume, in the DFT code (2 atoms): 4 s on 8 vCPUs (AMD EPYC).", "LDA single points on r²SCAN's structures, in the DFT code (36 atoms): 384 s on 16 vCPUs (AMD EPYC 9755)."]}